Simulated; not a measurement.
{"reaction": "Ti(N(CH3)2)4 + (CH3)2NNH2 → Ti(CH3N(CH3)NH)(N(CH3)2)3 + HN(CH3)2", "what": "Protolysis in the gas: the CH3N(CH3)NH of (CH3)2NNH2 takes the place of N(CH3)2 on Ti, and that leaves with its H.", "about": "One reaction of two uncharged molecules in the gas. The first is a precursor for atomic layer or chemical vapour deposition, a fragment of one or the product of its earlier exchanges, and the other a co-reactant, etchant, by-product or radical that it may meet. Such reactions run where doses overlap, and are only analogues of those on a surface. The reaction was listed by rule, so the same pair may react faster in another way, and its molecules may never have been made. Each is taken as a monomer, though some, such as BH3 and many of Al's, dimerise. Formulas show which atoms are joined, and no multiple bonds.", "method": {"program": "PySCF 2.15.1, in Gaussian basis sets with density fitting. Elements beyond Kr have scalar-relativistic core potentials, and lighter ones no relativity.", "search": "The learned potential OrbMol-v2 searched each molecule's shapes, conformers and spins. It sought the path from random guesses with the bonds half made, and by drawing the free molecules together, and followed each saddle down on both sides. Isomers of one complex are taken to interconvert freely.", "structures": "The lowest few forms of each molecule and the lowest path's saddles were relaxed in ωB97X-D3(BJ), in def2-TZVP with def2-SVP on C and H. So were that path's intermediates, and the reactants' complex and the deepest one where the potential binds them by over 34 kJ/mol, in one whole spin. That functional also gave the harmonic vibrations (by finite differences), the dipoles, the Mayer bond orders and the Hirshfeld charges, whose free atoms are spherical, spin-restricted Hartree–Fock ones.", "energies": "Single points on those structures in def2-TZVPD, with no counterpoise correction. ωB97M-V is the main method, and each molecule has the spin that is lowest in it. Open shells are unrestricted, and so is a singlet saddle, pair's complex or molecule with a partly filled d shell, where ωB97X-D3(BJ) finds that lower. Those states were tested for stability only in that functional, from which the others start. The d⁰ molecules of Cr, Ru and Os were tested too, unless a doubt says otherwise, but are taken as open shells only where all four functionals prefer that by 8 kJ/mol or more, since exact exchange favours it. Other singlet molecules are restricted and untested. r²SCAN has no exact exchange, and usually puts barriers too low. Spin–orbit coupling is left out, but for the levels of free O, OH and halogen atoms, which are from separate first-order PBE0 runs in our DFT code.", "thermal_terms": "Ideal gases at 1 bar, of rigid rotors with unscaled harmonic vibrations, each in one conformer. The entropy of modes under about 100 cm⁻¹ is damped by Grimme's formula. All the methods share these terms.", "rates": "Transition-state theory from the free reactants over each saddle, with Eckart's tunnelling. That is in series with their meeting, as hard spheres 5 Å across, and with the products' parting, by detailed balance with such a meeting (or for a single product, with its falling apart at kT/h). They're forward rates, in the limit of high pressure, with any complex in a steady state. An error of 10 kJ/mol changes one eightfold at 300 °C. The shared entropies' error can be tenfold too, and isn't in the spread."}, "known_errors": ["Against measurements on small molecules, ωB97M-V missed three of our five marks. Its reaction enthalpies are off by 7 kJ/mol on average (8%) in 27 cases with no transition metal, which passed, and by 20 (24%) in 14 with one, which missed. Its 16 rates of abstraction are off threefold on average, which passed. Its 12 other rates are off twentyfold, and their changes between like cases by 106%, which missed. The worst are its only two of transition metals: Ti(NMe2)4 with NH3 is ten million times too slow, for no known reason, and Fe(CO)4 with H2, which changes spin, 20,000 times too fast. Its 20 activation energies are off by 7 kJ/mol (42%), which missed. In that order CCSD(T), which lacks that Ti case, is off by 6%, 16%, elevenfold, eightfold and 21%. Four more cases have no calculated rate. Nearly all the rates are of silanes and germanes, and none is of Mo, W, Ru, Rh or Ir, nor of an exchange between centres, a silylation, an addition to an oxo or a transfer of O.", "In 47 random cases with a rate, most of them small, a separate search from other random starts gave one over ten times higher in 1 (2%), by 300,000 times, and over ten times lower in 2.", "DFT refines only the potential's lowest saddle for a stage, unless that fails. "], "molecules": {"Ti(N(CH3)2)4": {"spin": "singlet", "reacting_bonds": ["Ti–N 1.90 Å, order 0.96"], "dipole_D": 0.0, "symmetry_number": 2}, "(CH3)2NNH2": {"spin": "singlet", "reacting_bonds": ["H–N 1.01 Å, order 0.99"], "dipole_D": 1.7, "symmetry_number": 1}, "Ti(CH3N(CH3)NH)(N(CH3)2)3": {"spin": "singlet", "reacting_bonds": ["Ti–N 1.92 Å, order 0.77; summed over that group's 2 donor atoms, 1.02"], "dipole_D": 2.02, "symmetry_number": 1}, "HN(CH3)2": {"spin": "singlet", "reacting_bonds": ["H–N 1.01 Å, order 0.98"], "dipole_D": 1.07, "symmetry_number": 1}}, "reaction_enthalpy_at_298_K_kJ_mol": {"ωB97M-V": -24.8, "PW6B95-D3(BJ)": -24.9, "PBE0-D3(BJ)": -20.1, "r²SCAN-D4": -20.9, "range": "4.8 kJ/mol, 21% of their mean size", "signs": "agree"}, "of_which_zero_point_kJ_mol": 1.2, "reaction_entropy_at_298_K_J_mol_K": -13.0, "ωB97M-V_reaction_free_energy_at_1_bar_kJ_mol": {"100 °C": -20.2, "200 °C": -19.5, "300 °C": -18.8, "400 °C": -18.2}, "paths": [{"whole_spin": "singlet", "tries": 224, "path": "The lowest found. A lower one may exist.", "stages": [{"saddle_between": "the reactants' complex and the products' complex, by descents on the potential, whose saddle is like this one", "imaginary_mode_cm-1": "1168i", "enthalpy_over_the_free_reactants_at_298_K_kJ_mol": {"ωB97M-V": 29.4, "PW6B95-D3(BJ)": 32.3, "PBE0-D3(BJ)": 29.5, "r²SCAN-D4": 21.6, "range": "10.7 kJ/mol, 38% of their mean size", "signs": "agree"}, "of_which_zero_point_kJ_mol": 0.8, "entropy_at_298_K_J_mol_K": -226.3, "parting": ["Ti–N 2.19 Å, order 0.51", "H–N 1.22 Å, order 0.54"], "forming": ["Ti–N 2.23 Å, order 0.46; summed over that group's 2 donor atoms, 0.64", "H–N 1.34 Å, order 0.39"], "charge_on_the_first_reactants_atoms_e": -0.12, "structure_Å": "Ti 0.00 0.00 0.00; C 2.92 -0.36 1.12; H 3.71 -1.11 1.33; H 3.12 0.06 0.12; H 3.04 0.46 1.85; N 1.60 -0.96 1.14; C 1.32 -1.59 2.42; H 0.32 -2.05 2.41; H 2.06 -2.39 2.65; H 1.35 -0.87 3.26; C -1.96 1.16 -1.91; H -2.48 0.67 -2.76; H -1.93 2.25 -2.15; H -2.58 1.03 -1.02; N -0.64 0.62 -1.71; C 0.17 0.74 -2.89; H -0.19 0.09 -3.72; H 1.22 0.47 -2.69; H 0.17 1.78 -3.29; C 0.89 2.01 1.93; H 0.83 1.09 2.53; H 0.16 2.73 2.36; H 1.89 2.45 2.07; N 0.60 1.74 0.54; C 0.59 2.98 -0.21; H -0.20 3.67 0.15; H 0.41 2.79 -1.28; H 1.55 3.52 -0.11; C -2.26 -1.38 1.44; H -1.73 -2.26 1.08; H -2.37 -1.48 2.54; H -3.28 -1.39 1.01; N -1.56 -0.16 1.09; C -2.24 0.99 1.66; H -3.30 1.01 1.35; H -1.77 1.92 1.33; H -2.23 0.96 2.77; C -1.09 -2.48 -1.91; H -1.29 -1.49 -2.33; H -2.03 -2.92 -1.55; H -0.67 -3.15 -2.68; N -0.17 -2.34 -0.78; C 0.13 -3.65 -0.20; H 0.60 -4.31 -0.95; H 0.81 -3.54 0.65; H -0.80 -4.13 0.14; N 1.01 -1.63 -1.12; H 1.40 -1.93 -2.01; H 1.56 -1.60 -0.04"}]}], "rates": {"°C": [100, 200, 300, 400], "log10_rate_constant_cm3_per_molecule_and_s": {"ωB97M-V": [-21.8, -20.8, -20.1, -19.5], "PW6B95-D3(BJ)": [-22.2, -21.1, -20.3, -19.7], "PBE0-D3(BJ)": [-21.8, -20.8, -20.1, -19.5], "r²SCAN-D4": [-20.8, -20.0, -19.4, -18.9], "range": [1.4, 1.1, 0.9, 0.8]}, "ωB97M-V_log10_chance_per_collision": [-12.3, -11.4, -10.7, -10.1], "ωB97M-V_limited_at_300_°C_by": "a saddle", "ωB97M-V_tunnelling_factor_at_the_highest_saddle": [2.6, 1.8, 1.5, 1.3]}, "run_times": ["search over shapes, conformers and spins, with the learned potential OrbMol-v2, 2 runs (37 to 39 atoms): 112 to 195 s each on 16 vCPUs (AMD EPYC, Intel Xeon).", "ωB97X-D3(BJ) relaxations and vibrations, and single points in four functionals, in PySCF (37 atoms): 5,897 s on 16 vCPUs (Intel Xeon).", "search over shapes, conformers and spins, with the learned potential OrbMol-v2, 2 runs (10 to 12 atoms): 20 to 25 s each on 4 vCPUs (AMD EPYC, Intel Xeon).", "ωB97X-D3(BJ) relaxations and vibrations, and single points in four functionals, in PySCF, 2 runs (10 to 12 atoms): 95 to 291 s each on 4 vCPUs (AMD EPYC).", "ωB97X-D3(BJ) relaxations and vibrations, and single points in four functionals, in PySCF (39 atoms): 4,095 s on 32 vCPUs (Intel Xeon).", "search for a reaction's path, with the learned potential OrbMol-v2 (49 atoms): 5,568 s on 16 vCPUs (AMD EPYC).", "ωB97X-D3(BJ) saddle search and vibrations, and single points in four functionals, in PySCF (49 atoms): 32,306 s on 32 vCPUs (Intel Xeon).", "search for a reaction's path, with the learned potential OrbMol-v2 (49 atoms): 3,360 s on 32 vCPUs (AMD EPYC)."]}